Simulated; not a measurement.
{"film": "amorphous InGaZnO₄", "defect": "one added Cl", "series": "Added Cl atoms in amorphous InGaZnO₄, from site to site", "method": "Plane-wave PAW DFT in our DFT code, at the one k-point (¼, ¼, ¼) and at the film's own fixed lattice. r²SCAN found the structures, with the middle of a smooth cutoff at 330 eV in the searches and then at 540 eV. HSE06, DD-PBE0 and HISS are single points at those structures, at 510 eV. DD-PBE0 has 1/ε∞ = 0.276 of exact exchange, by the film's calculated ε∞, and HISS is a double range-separated hybrid. An even number of electrons was relaxed without spin, and then tested for a lower magnetic state in r²SCAN, but not in the hybrids. \"HSE06, relaxed\" is no single point, but has each structure converged again in HSE06. At each charge DFT relaxed starting structures about the site. Where a first round of those gave a form of the wanted sort, with an even number of electrons, a learned potential proposed more. The lowest form of that sort was taken, which needn't be the lowest in the cell. Where hops were searched, it then settled, step by step, into any lower minimum that it reaches with its charge kept, either over less than 0.2 eV or, if that minimum is no hop away, by a way no higher than its lowest hop. The film wasn't annealed about it. Only the ion Cl⁻ was searched, between the film's atoms or in the place of an O that it pushes out. The first starts lay within about 3.5 Å of the chosen O, and were followed wherever they relaxed to. A hop moves the defect by over 1.5 Å, or changes which anions are bonded to each other. It keeps its charge all the way, and in r²SCAN has a barrier back of at least 0.15 eV. Ways on which the charge leaves for a band weren't aimed at, and don't count. A move of under 2.5 Å counts only if the ion both loses a metal and gains one. Changing places with an O was hardly searched. A hop may only cross the void that it's in, and leaving that can take several times as much, so the lowest doesn't show how mobile it is. A hop's barrier is r²SCAN's highest saddle over the start, with no zero-point energy or correction for images. Where it has several, those within 0.1 eV of that one were tested too, and some lower ones, as where its prefactor is large. Its rate adds the waiting time over any of them that lengthens the wait by a quarter or more in some method. An untested one may still be the slowest. A rate is along that one way, and counts no time in any minimum but the start. A hop's end may fall further. A single hop may be undone, so these aren't the activation energies of diffusion. Climbing-image nudged elastic bands (NEBs) ran towards the likeliest neighbouring minima. A saddle was sought at each hump, and any that converged was relaxed down both sides, until saddles, or NEBs with no hump, joined the two ends, or a few rounds had run. The lowest hops found are given, with each sort of end in turn. Rates are from harmonic transition-state theory with quantum modes and no thermal expansion, times Skodje and Truhlar's tunnelling factor for a parabolic barrier. A prefactor is one saddle's rate divided by exp(−barrier/kT), so it includes the zero-point energy, which the barrier leaves out. Every method's rate has r²SCAN's prefactor, in which any other mode within 15 cm⁻¹ of zero counts as 15. The modes are the whole cell's, at the lower cutoff. Structures and charges are r²SCAN's. A way that was still unjoined after a few rounds of NEBs was dropped, unless those put it under every joined hop, in which case more were run. In, Ga and Zn count as bonded to O, F or N within 2.65, 2.35 and 2.5 Å, and to Cl within 0.35 more. Two anions are bonded within 2.1 Å, or 2.3 with Cl. A metal's count of O leaves out an added O₂. Its bond to O is broken or made if it passes that length by 0.15 Å on both sides.", "film's_making": "The film is modelled by 8 cubic, periodic and stoichiometric cells of 168 atoms, with no surface and no hydrogen of their own. A learned potential cooled each from a melt, at 10 K/ps from 1,900 to 700 K, at no pressure. r²SCAN relaxed the cells to zero pressure, though a cube keeps a shear stress of about 1 GPa, and aged them: it put a vacancy (neutral, and +2) or a proton at each O, or a hydride beside each metal atom, relaxed, undid that and relaxed again, and kept any form that was over 0.04 eV lower with no O–O or metal–metal bond. A wider search can still find lower ones. A sputtered or ALD film isn't made so, and its structure may differ.", "known_errors": "At 14 sites of seven such defects in two compositions, r²SCAN's search was repeated with about twice the starts and paths. Two, of F and Cl in an O's place, found lower starts and hadn't ended. Of the others' 14 lowest barriers, eight stayed within 0.05 eV, and six fell, by 3 to 23%, so a lower hop is often missed. Converged again in cells four times as large, in r²SCAN at the lower cutoff, 13 barriers moved by 0.06 eV (root mean square; 4% of their mean), and one of them by about 20%. Another, which moves 26 atoms, didn't converge there. At the same structures, 94 r²SCAN barriers, none of them O₂'s, differed in VASP by 0.05 eV (root mean square; 4% of their mean), and the oxide ion's by 9%. Against the RPA at the same structures, 131 barriers of F, Cl, N₂ and the oxide ion differed by 8% in r²SCAN, 4% in HSE06, 5% in DD-PBE0 and 14% in HISS (root mean squares, over their mean of 1.3 eV). These defects' prefactors weren't tested, and nor was the harmonic approximation.", "lab_check": "We know of no measured barrier or rate that is surely this defect's, so these values are unchecked.", "cell": {"atoms": "In24 Ga24 Zn24 O96", "side_Å": 12.93, "film's_density_g/cm³": 5.84}, "site": "cell 1, site 94, an O that was chosen at random, apart from its cell's others", "charges": [{"charge": "−1", "start": {"it_is": "a chloride ion", "its_anions": [{"atom": "Cl", "its_metals_(and_how_many_O_each_has)": "In at 2.57 Å (4 O), In at 2.81 Å (4 O), In at 2.93 Å (5 O)", "Bader_charge_e": -0.65}]}, "search": "42 relaxations at neighbouring places, 45 NEBs and 30 saddles, some of which may be the same", "hops": [{"hop": "Cl moves to another place", "its_move_Å": 2.01, "its_metals": {"kept": "In", "lost": "In2", "gained": "Zn"}, "saddles_on_the_way": 3, "at_the_highest": "a rearrangement on the way", "film's_change": {"furthest_move": "Cl by 2.01 Å", "move_over_0.5_Å": "1 Cl, 6 O, 1 In and 2 Zn", "bonds_broken": "4 In–O and 2 Zn–O", "bonds_made": "4 In–O and 2 Zn–O"}, "saddle": {"its_unstable_mode_moves_most": "O", "its_anions": [{"atom": "Cl", "its_metals_(and_how_many_O_each_has)": "In at 2.67 Å (4 O), In at 2.72 Å (4 O), In at 2.91 Å (5 O)", "Bader_charge_e": -0.66}], "moving_O's_metals": "Ga at 1.83 Å (4 O), In at 2.12 Å (5 O)", "atoms_within_3.5_Å_of_the_moving_O_xyz": "O 0.00 0.00 0.00; Ga -0.24 1.81 0.21; In -2.07 -0.42 -0.23; O -2.06 1.67 0.23; In 1.12 -0.30 -2.51; O 1.49 -2.40 0.81; O 0.19 1.60 -2.48; O 2.71 0.11 -1.28; Cl -0.56 -2.33 -1.82; O 0.33 2.19 2.03; Ga -0.17 -2.84 1.29; O -1.92 -2.39 0.84; In -0.36 0.41 3.15; In 2.65 -0.91 1.54; O 0.97 3.11 -0.35; O -2.28 -0.01 2.51; O -2.35 0.28 -2.56", "imaginary_wavenumber_cm⁻¹": 96}, "end": {"it_is": "a chloride ion", "its_anions": [{"atom": "Cl", "its_metals_(and_how_many_O_each_has)": "In at 2.56 Å (5 O), Zn at 2.77 Å (4 O)", "Bader_charge_e": -0.68}]}, "end_over_the_start_eV": {"r²SCAN": 0.19, "HSE06": 0.09, "DD-PBE0": 0.1, "HISS": 0.1, "HSE06, relaxed": 0.09}, "barrier_eV": {"r²SCAN": 0.4, "HSE06": 0.45, "DD-PBE0": 0.47, "HISS": 0.59, "HSE06, relaxed": 0.45}, "barrier's_range_across_methods": {"eV": 0.18, "percent_of_their_mean": 39}, "zero-point_change_eV": -0.05, "other_saddles_that_slow_it": [{"over_r²SCAN's_highest_eV": {"r²SCAN": -0.04, "HSE06": -0.12, "DD-PBE0": -0.13, "HISS": -0.25}, "imaginary_wavenumber_cm⁻¹": 98, "zero-point_change_eV": -0.02, "prefactor_THz": {"100 °C": 4.4, "250 °C": 4.3, "400 °C": 4.2}}], "rates": {"100 °C": {"prefactor_THz": 25.0, "log10_of_the_rate_per_second": {"r²SCAN": 7.5, "HSE06": 7.3, "DD-PBE0": 7.0, "HISS": 5.5, "HSE06, relaxed": 7.2}, "range_in_decades": 2.0}, "250 °C": {"prefactor_THz": 21.0, "log10_of_the_rate_per_second": {"r²SCAN": 8.9, "HSE06": 8.9, "DD-PBE0": 8.7, "HISS": 7.7, "HSE06, relaxed": 8.8}, "range_in_decades": 1.3}, "400 °C": {"prefactor_THz": 19.0, "log10_of_the_rate_per_second": {"r²SCAN": 9.7, "HSE06": 9.7, "DD-PBE0": 9.6, "HISS": 8.9, "HSE06, relaxed": 9.7}, "range_in_decades": 0.9}}, "notes": ["Its rates count the other saddle given too, while the barrier and the prefactor beside them are those of r²SCAN's highest alone. A height over it is from single points at both saddles, as the search left them, with spin tested only at a narrow gap. Relaxed HSE06 takes HSE06's."]}, {"hop": "Cl moves to another place", "its_move_Å": 3.15, "its_metals": {"kept": "none", "lost": "In3", "gained": "InGaZn"}, "saddles_on_the_way": 3, "film's_change": {"furthest_move": "Cl by 3.15 Å", "move_over_0.5_Å": "1 Cl, 4 O, 1 Zn and 1 In", "bonds_broken": "3 In–O and 1 Zn–O", "bonds_made": "3 In–O and 1 Zn–O"}, "saddle": {"its_unstable_mode_moves_most": "Cl", "its_anions": [{"atom": "Cl", "its_metals_(and_how_many_O_each_has)": "Zn at 2.76 Å (4 O)", "Bader_charge_e": -0.75}], "atoms_within_3.5_Å_of_the_moving_Cl_xyz": "Cl 0.00 0.00 0.00; Zn -2.35 -1.42 0.23; O 0.15 1.32 2.71; Ga -1.27 0.05 2.86; O -2.65 -0.12 1.68; Zn -2.79 1.46 0.55; O -2.57 -1.17 -1.65; O -2.42 1.84 -1.29; In -0.10 3.07 1.34; O -1.43 -2.91 1.15; O 1.70 -2.95 0.70; O 2.51 -1.46 -1.94", "imaginary_wavenumber_cm⁻¹": 78}, "end": {"it_is": "a chloride ion", "its_anions": [{"atom": "Cl", "its_metals_(and_how_many_O_each_has)": "Ga at 2.67 Å (4 O), Zn at 2.75 Å (4 O), In at 2.95 Å (5 O)", "Bader_charge_e": -0.72}]}, "end_over_the_start_eV": {"r²SCAN": 0.31, "HSE06": 0.31, "DD-PBE0": 0.34, "HISS": 0.42, "HSE06, relaxed": 0.32}, "barrier_eV": {"r²SCAN": 0.53, "HSE06": 0.55, "DD-PBE0": 0.58, "HISS": 0.68, "HSE06, relaxed": 0.55}, "barrier's_range_across_methods": {"eV": 0.16, "percent_of_their_mean": 27}, "zero-point_change_eV": -0.05, "rates": {"100 °C": {"prefactor_THz": 18.0, "log10_of_the_rate_per_second": {"r²SCAN": 6.1, "HSE06": 5.9, "DD-PBE0": 5.4, "HISS": 4.0, "HSE06, relaxed": 5.8}, "range_in_decades": 2.1}, "250 °C": {"prefactor_THz": 15.0, "log10_of_the_rate_per_second": {"r²SCAN": 8.1, "HSE06": 7.9, "DD-PBE0": 7.6, "HISS": 6.6, "HSE06, relaxed": 7.8}, "range_in_decades": 1.5}, "400 °C": {"prefactor_THz": 14.0, "log10_of_the_rate_per_second": {"r²SCAN": 9.2, "HSE06": 9.1, "DD-PBE0": 8.8, "HISS": 8.0, "HSE06, relaxed": 9.0}, "range_in_decades": 1.2}}}], "barriers_of_the_other_hops_that_were_found,_in_r²SCAN_at_the_lower_cutoff_eV": [2.39, 2.52]}], "note_on_the_runs": "A run of rough relaxations has up to four, with the time of all and the steps of the longest.", "run_times": ["rough r²SCAN relaxations of a search, in our DFT code, 5 runs (169 atoms): 235 to 574 s each on 8 vCPUs (AMD EPYC).", "rough r²SCAN relaxations of a search, in our DFT code, 6 runs (169 atoms): 609 to 1,215 s each on 4 vCPUs (AMD EPYC, Intel Xeon).", "rough r²SCAN bands, with their saddles and descents, in our DFT code, 4 runs (169 atoms): 259 to 686 s each on 8 vCPUs (AMD EPYC, Intel Xeon).", "rough r²SCAN bands, with their saddles and descents, in our DFT code, 41 runs (169 atoms): 213 to 9,526 s each on 4 vCPUs (AMD EPYC, Intel Xeon).", "r²SCAN saddle search and single point, in our DFT code, 2 runs (169 atoms): 249 to 286 s each on 8 vCPUs (AMD EPYC, Intel Xeon).", "single points in HSE06, DD-PBE0, HISS, with the search for lower states, in our DFT code, 4 runs (169 atoms): 40 to 60 s each on one H100.", "HSE06 saddle search and single point, in our DFT code, 2 runs (169 atoms): 40 to 41 s each on one H100.", "r²SCAN relaxation and single point, in our DFT code, 2 runs (169 atoms): 399 to 630 s each on 8 vCPUs (Intel Xeon).", "HSE06 relaxation and single point, in our DFT code, 2 runs (169 atoms): 23 to 25 s each on one H100.", "the whole cell's rough r²SCAN force constants, by finite differences, in our DFT code, 4 runs (169 atoms): 187 to 229 s each on one H100.", "single points in r²SCAN, HSE06, DD-PBE0, HISS, with the search for lower states, in our DFT code, 3 runs (169 atoms): 42 to 43 s each on one H100."]}